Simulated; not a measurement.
{"formula": "La(CO3)(OH)", "space_group": "P2_12_12_1", "property": "Bader charges", "method": {"name": "r²SCAN, with Bader's analysis of the density", "program": "our DFT code", "known_error": "In our tests on over 100 crystals, our DFT code's and VASP's mean charges of an element differed by 0.01 e in the median, and by about 0.3 e at most, in perchlorates, where our DFT code's match a calculation with all the electrons."}, "notes": ["A Bader charge is not an oxidation state: in a salt it's usually smaller, and in an alloy it also counts how the atoms share the space.", "Our own script averages the atoms' charges, and gives any maximum of the density on a bond between two like atoms of a non-metal or metalloid to those atoms.", "The remaining notes are on the crystal's structure and ground state.", "The gap in r²SCAN is typically 20 to 30% too narrow, by our tests."], "structure": {"cell": {"a": 5.058, "b": 7.43, "c": 8.552}, "sites": [["La", "4a", -0.0001, 0.1047, 0.3311], ["H", "4a", 0.1351, 0.2529, 0.0246], ["C", "4a", 0.0022, 0.0542, 0.6813], ["O", "4a", -0.0003, 0.2888, 0.0992], ["O", "4a", 0.0006, 0.4571, 0.6953], ["O", "4a", 0.2157, 0.5988, 0.8856], ["O", "4a", 0.225, 0.0997, 0.6196]], "relaxed_in": "r²SCAN", "starting_structure": "a guess, made by putting other elements into another crystal's structure, and relaxing or resizing it with learned potentials"}, "values": {"mean_charges_e": {"La": 2.29, "H": 0.59, "C": 2.36, "O": -1.31}, "mean_basin_volumes_Å3": {"La": 17.6, "H": 2.4, "C": 3.1, "O": 14.3}}, "ground_state": {"method": "r²SCAN", "program": "our DFT code", "energy_above_hull_meV_per_atom": 0, "magnetic_order": "none"}, "run_times": {"this_property": ["Our DFT code, r²SCAN single point with Bader charges (28 atoms, 120 k-points): 24 s on 16 vCPUs (Intel Xeon)."]}}